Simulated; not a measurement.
{"series": "Local modes of Fe_Ga–N_i in wurtzite GaN, by charge", "what_changes": "the charge", "about": "These values are gathered from the members' own records, and the series may have further members that aren't given here. A pair of members is compared in the methods that have both. The methods disagree on it if two put it in opposite orders, each by more than any stated margin, and it's otherwise too close to tell if one is within that margin. Signs are counted likewise. A percentage is null where the mean size is within the margin. Agreement between methods doesn't show that they're right.", "quantities": [{"quantity": "the harmonic wavenumber of the highest local vibrational mode of the defect's light atoms and their neighbours, in cm⁻¹", "methods_and_checks": ["Plane-wave PAW DFT in VASP, by finite displacements, in cells of 64 to 224 sites. Each method relaxes the defect itself, on one fixed lattice. A mode counts as local only outside the host's phonon bands, so a defect with none may still vibrate faster than one whose mode lies in a gap between them. Another method's value is for the mode that is highest in r²SCAN, though it may not be that method's own highest. It's r²SCAN's value times their ratio, which may be from a smaller cell or fewer k-points. A small v is a vacancy. For modes of heavier atoms, r²SCAN passed a check against 45 measured lines in semiconductors, with none in an oxide. It found no mode for one. Its harmonic values of the rest were 2.0% off on average and 9% at worst, and its changes between defects in one host were 8% off, with the right sign in 269 of the 270 that were over 3%. HSE06 was about 2% off, and PBEsol and RPBE 3 to 4% too low."], "members": [{"member": "-1", "note": "In r²SCAN it lies 54% above the host's phonon bands. The light atom with the largest share is N (49%), which is nearest to N at 1.40 Å and Ga at 1.86 Å.", "r²SCAN": 1141.0, "HSE06": 1213.0, "PBEsol": 1125.0, "RPBE": 1107.0}, {"member": "0", "note": "In r²SCAN it lies 73% above the host's phonon bands. The light atom with the largest share is N (56%), which is nearest to N at 1.32 Å and Fe at 1.76 Å.", "r²SCAN": 1286.0, "HSE06": 1351.0, "PBEsol": 1280.0, "RPBE": 1267.0}], "agreement": {"margin": 10.0, "all methods": {"on_each_member's_sign": {"agree": 2, "disagree": 0}, "on_each_pair's_order": {"agree": 1, "disagree": 0}}, "HSE06 against r²SCAN": {"on_each_member's_sign": {"agree": 2, "disagree": 0}, "on_each_pair's_order": {"agree": 1, "disagree": 0}, "mean_difference": 68.5, "mean_absolute_difference_as_percent_of_the_mean_size": 5.6, "mean_absolute_difference_in_changes_between_members_as_percent_of_their_mean_size": 4.8}, "PBEsol against r²SCAN": {"on_each_member's_sign": {"agree": 2, "disagree": 0}, "on_each_pair's_order": {"agree": 1, "disagree": 0}, "mean_difference": -11.0, "mean_absolute_difference_as_percent_of_the_mean_size": 0.9, "mean_absolute_difference_in_changes_between_members_as_percent_of_their_mean_size": 6.9}, "RPBE against r²SCAN": {"on_each_member's_sign": {"agree": 2, "disagree": 0}, "on_each_pair's_order": {"agree": 1, "disagree": 0}, "mean_difference": -26.5, "mean_absolute_difference_as_percent_of_the_mean_size": 2.2, "mean_absolute_difference_in_changes_between_members_as_percent_of_their_mean_size": 10.3}}}]}